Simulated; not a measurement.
{"formula": "Al2SbTe4", "space_group": "P4/nnc", "property": "Bader charges", "method": {"name": "r²SCAN+rVV10, with Bader's analysis of the density", "program": "our DFT code", "known_error": "In our tests on over 100 crystals, our DFT code's and VASP's mean charges of an element differed by 0.01 e in the median, and by about 0.3 e at most, in perchlorates, where our DFT code's match a calculation with all the electrons."}, "notes": ["A Bader charge is not an oxidation state: in a salt it's usually smaller, and in an alloy it also counts how the atoms share the space.", "Our own script averages the atoms' charges, and gives any maximum of the density on a bond between two like atoms of a non-metal or metalloid to those atoms.", "The values leave out spin–orbit coupling.", "The remaining notes are on the crystal's structure and ground state.", "The gap in r²SCAN+rVV10 is typically 20 to 30% too narrow, by our tests.", "With spin–orbit coupling a gap in r²SCAN+rVV10 is usually too narrow, so it needn't be nearer the real one than the gap without."], "caution": "The crystal's structure or ground state is in some doubt; see the notes after the results.", "values": {"mean_charges_e": {"Al": 1.98, "Sb": 0.5, "Te": -1.11}, "mean_basin_volumes_Å3": {"Al": 8.2, "Sb": 31.3, "Te": 44.7}}, "structure": {"origin_choice": 2, "cell": {"a": 8.251, "c": 13.452}, "sites": [["Al", "4c", 0.25, 0.75, 0.75], ["Al", "4d", 0.25, 0.75, 0], ["Sb", "4e", 0.25, 0.25, 0.1367], ["Te", "16k", 0.0709, 0.5815, 0.1259]], "relaxed_in": "r²SCAN+rVV10", "starting_structure": "a guess, made by putting other elements into another crystal's structure, and relaxing or resizing it with learned potentials"}, "ground_state": {"method": "r²SCAN+rVV10", "program": "our DFT code", "energy_above_hull_meV_per_atom": 0, "magnetic_order": "none"}, "notes_on_the_results": {"notes": ["The remaining notes are on the crystal's structure and ground state.", "The ground state's band edges weren't searched for again with spin–orbit coupling, so its gap with that may be too wide."]}, "run_times": {"this_property": ["Our DFT code, r²SCAN+rVV10 single point with Bader charges (28 atoms, 75 k-points): 28 s on 16 vCPUs (AMD EPYC)."]}}